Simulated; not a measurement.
{"material": "R32 Ni₃S₂(10-11) on I4/mmm Ca₄P₂O(001)", "family": "metals on semiconductors and insulators", "design": {"substrate": "Ca4P2O", "film": "Ni3S2", "fit": 1}, "method": "One abrupt interface between two stoichiometric slabs in vacuum, at 0 K, with the film strained to the substrate. Indices are on the axes of each space group's standard setting. Each crystal was relaxed beforehand in r²SCAN+rVV10 in VASP. The learned potential PET-MAD ranked its faces and endings, and with D3 chose the arrangement, and but for magnetic metals and some other magnets set the film's thinning and inner displacements and each slab's far face, which DFT holds as they are. r²SCAN+rVV10 in our DFT code (PAW, 480 eV, dipole correction) relaxed up to 6 Å on each side of the interface, and the same atoms of each slab alone, for up to three pairs of endings. The values are those of the pair with the highest work of separation less the cost of its two cuts, which is the potential's less what the bare slabs gain in DFT. Band edges are those of the unstrained bulk crystals in HSE06, plus any spin–orbit shift from r²SCAN in VASP, lined up by the atoms' potentials in each slab's middle, and followed to the interface along any field there.", "check_against_measurements": {"summary": "The barriers were compared with published measurements on 249 pairs, whatever face was measured and with a pair's two barriers related by its measured gap, and were 0.45 eV off for electrons and 0.53 for holes (root mean square), with the largest misses on wide gaps. Their differences between two substrates under one metal beat predicting none, though for electrons only narrowly without the gaps of over 5 eV, but those between two metals on one substrate didn't: they were 0.44 eV off against 0.38, though 70% of those measured at 0.2 eV or more had the right sign. The works were compared with those of 62 pairs, mostly from liquid drops on ceramics or glass and then raised by 28% (the median by which the solid metals' calculated surface energies exceed their liquids' measured surface tensions), and were 0.76 J/m² too high on average, most of all on nitrides, SiC and diamond, and their differences were worse than predicting none (1.04 against 0.54 J/m²). The dipole is unchecked. Where two metals' barriers were calculated to differ by 0.65 eV or more, the measured difference was typically a third of that, so a ranking of metals is the calculation's, and may not hold in real contacts. The 25 electron barriers that were calculated at 0.6 eV or less, with 1.5 eV or more for holes, were 0.5 eV too low on average. About a fifth of the library was added after this comparison: most of its magnets, ordered alloys and semimetals, every crystal of over 24 atoms, and those with Pr, Nd or a noble gas. Eleven electron barriers with those metals, seven of them Cr's, were then 0.77 eV off, or 0.43 without Cr on BN, which was 2.2 eV too low. Three more were stopped unfinished.", "properties": {"electron barrier": {"bar": "missed, with an error in a change of substrate of 0.63 eV, against a bar of 0.40 and 1.31 for predicting no change", "least_change_taken_as_resolved": "0.65 eV"}, "hole barrier": {"bar": "missed, with an error in a change of substrate of 0.80 eV, against a bar of 0.40 and 1.71 for predicting no change", "least_change_taken_as_resolved": "0.8 eV"}}, "failed": {"a barrier's change between two metals on one substrate": "an error of 0.44 eV, against a bar of 0.40 and 0.38 for predicting no change", "work of separation": "an error in a change of 1.04 J/m², against a bar of 0.45 and 0.54 for predicting no change"}}, "known_limit": "Against measurements of liquid metals on crystals with a gap, this method's works of separation did worse than predicting no change. They are those of ideal, clean faces, and can be many times the measured ones, above all on diamond, SiC and nitrides. Our DFT code often warns that a k-mesh, which is shifted off Γ, lacks the crystal's symmetry. For 107 bulk crystals with that warning, the HSE06 gaps were within 0.1 eV of VASP's. Its effect on the slabs is untested.", "warnings": ["Nothing tests how far the two crystals would react in time, or whether this interface could be grown. Other faces, endings or oxygen contents can give very different values."], "caution": "Some of these results are doubtful; see the notes after them.", "substrate": {"formula": "Ca4P2O", "space_group": "I4/mmm", "lattice_lengths_A": [4.483, 4.483, 15.008], "face": "(001)", "cells_in_the_ending": 1, "outer_planes_before_relaxing": "Ca, P at 0.6 Å, Ca₂O at 2.6 Å", "on_the_relaxed_bare_face": "each element's outermost atom lies at a depth of 0.0 Å for Ca, 0.4 Å for P and 2.5 Å for O", "hse06_gap_eV": 2.04, "r2scan_rvv10_gap_without_spin_orbit_coupling_eV": 1.58, "spin_orbit_coupling_included": false, "bare_ionisation_energy_eV": 3.95, "bare_electron_affinity_eV": 1.91}, "film": {"formula": "Ni3S2", "space_group": "R32", "lattice_lengths_A": [5.659, 5.659, 7.032], "face": "(10-11)", "cells_in_the_ending": 1, "outer_planes_before_relaxing": "NiS, Ni at 1.0 Å, NiS at 2.0 Å", "on_the_relaxed_bare_face": "each element's outermost atom lies at a depth of 0.0 Å for S and 0.1 Å for Ni", "note": "The lattice lengths are the unstrained crystal's, and the bare levels the strained film's.", "bare_work_function_eV": 4.7}, "fit": "5 cells of Ni₃S₂(10-11) on 4 of Ca₄P₂O(001), with [11-2-3] along [010], in 80.4 Å² and 159 atoms; the film is strained by +0.2% and −0.8% in the plane and +0.4% along its normal", "values": {"electron_barrier_eV": 1.31, "hole_barrier_eV": 0.72, "work_of_separation_J_per_m2": 1.3, "shortest_distance_across_A": 2.22, "interface_dipole_eV": 1.48}, "standard_errors": {}, "definitions": {"electron_barrier_eV": "The substrate's conduction edge less the Fermi level.", "hole_barrier_eV": "The Fermi level less the substrate's valence edge.", "work_of_separation_J_per_m2": "The energy to part the interface into two relaxed slabs, with the film still strained.", "shortest_distance_across_A": "The shortest distance between an atom of the substrate and one of the film.", "interface_dipole_eV": "How far joining raises the film's levels against the substrate's, from where a common vacuum level puts them."}, "search": ["the learned potential PET-MAD, with D3's dispersion, relaxed 32 placings, and has a work of separation of 1.44 J/m² for this one", "Ca₄P₂O ends, before relaxing and in one cell of its face, in Ca, P at 0.6 Å, Ca₂O at 2.6 Å", "Ni₃S₂ ends, before relaxing and in one cell of its face, in NiS, Ni at 1.0 Å, NiS at 2.0 Å", "Ni₃S₂ is chiral, and the search may have laid it in either hand"], "other_endings": [], "bonding": "shortest distance across 2.22 Å (Ni–P, the film's atom first); contacts within 1.17 times their covalent radii and 0.7 Å of both atoms' shortest: Ni–P 6.2 per nm² at 2.22–2.60 Å, S–Ca 8.7 per nm² at 2.66–3.07 Å, Ni–Ca 12.4 per nm² at 2.80–3.23 Å", "structure": {"cell_A": [[8.966, 0.0, 0.0], [0.0, 8.966, 0.0], [0.0, 0.0, 46.08]], "symbols": "Ca P Ca Ca O P Ca Ca P Ca Ca O P Ca Ca P Ca Ca O P Ca Ca P Ca Ca O P Ca Ca P Ca Ca O P Ca Ca P Ca Ca O P Ca Ca P Ca Ca O P Ca Ca P Ca Ca O P Ca Ca P Ca Ca O P Ca Ca P Ca Ca O P Ca Ca P Ca Ca O P Ca Ca P Ca Ca O P Ca Ni S Ni S Ni Ni S Ni S Ni Ni S Ni S Ni Ni S Ni S Ni Ni S Ni S Ni Ni S Ni S Ni Ni S Ni S Ni Ni S Ni S Ni Ni S Ni S Ni Ni S Ni S Ni Ni S Ni S Ni Ni S Ni S Ni Ni S Ni S Ni Ni S Ni S Ni Ni S Ni S Ni", "substrate_atoms": 84, "positions_from_the_learned_potential_A": [[0.0, 0.01, 6.94], [2.24, 2.24, 7.39], [2.24, 8.96, 9.45], [8.96, 2.24, 9.46], [8.96, 8.96, 9.41], [2.24, 2.24, 11.51], [4.48, 4.48, 12.07], [2.24, 2.24, 14.38], [0.0, 0.0, 14.93], [0.0, 2.24, 16.98], [2.24, 0.0, 16.98], [2.24, 2.24, 16.98], [0.0, 0.0, 19.02], [2.24, 2.24, 19.58], [0.0, 0.0, 21.88], [2.24, 2.24, 22.44], [2.23, 0.03, 24.32], [8.9, 2.22, 24.38], [8.95, 8.92, 24.35], [1.99, 2.15, 26.36], [4.52, 5.52, 27.78], [0.0, 4.49, 6.94], [2.24, 6.72, 7.39], [2.24, 4.48, 9.45], [8.96, 6.72, 9.46], [8.96, 4.48, 9.41], [2.24, 6.72, 11.51], [4.48, 8.97, 12.07], [2.24, 6.72, 14.38], [0.0, 4.48, 14.93], [0.0, 6.72, 16.98], [2.24, 4.48, 16.98], [2.24, 6.72, 16.98], [0.0, 4.48, 19.02], [2.24, 6.72, 19.58], [0.0, 4.48, 21.88], [2.24, 6.72, 22.44], [2.26, 4.48, 24.6], [0.04, 6.66, 24.43], [0.01, 4.44, 24.31], [2.46, 7.01, 26.47], [4.29, 0.33, 26.86], [4.49, 0.01, 6.94], [6.72, 2.24, 7.39], [6.72, 8.96, 9.45], [4.48, 2.24, 9.46], [4.48, 8.96, 9.41], [6.72, 2.24, 11.51], [8.97, 4.48, 12.07], [6.72, 2.24, 14.38], [4.48, 0.0, 14.93], [4.48, 2.24, 16.98], [6.72, 0.0, 16.98], [6.72, 2.24, 16.98], [4.48, 0.0, 19.02], [6.72, 2.24, 19.58], [4.48, 0.0, 21.88], [6.72, 2.24, 22.44], [6.73, 8.91, 24.48], [4.5, 2.32, 24.44], [4.49, 0.05, 24.38], [6.68, 2.02, 26.57], [8.86, 4.04, 27.35], [4.49, 4.49, 6.94], [6.72, 6.72, 7.39], [6.72, 4.48, 9.45], [4.48, 6.72, 9.46], [4.48, 4.48, 9.41], [6.72, 6.72, 11.51], [8.97, 8.97, 12.07], [6.72, 6.72, 14.38], [4.48, 4.48, 14.93], [4.48, 6.72, 16.98], [6.72, 4.48, 16.98], [6.72, 6.72, 16.98], [4.48, 4.48, 19.02], [6.72, 6.72, 19.58], [4.48, 4.48, 21.88], [6.72, 6.72, 22.44], [6.72, 4.49, 24.59], [4.51, 6.74, 24.43], [4.48, 4.52, 24.24], [7.05, 6.62, 26.56], [0.09, 8.79, 26.88], [0.27, 5.74, 39.02], [0.42, 3.58, 39.14], [7.56, 2.72, 38.15], [6.64, 4.51, 37.11], [0.78, 2.74, 37.05], [0.42, 5.84, 35.11], [0.42, 3.62, 35.07], [7.61, 2.73, 34.09], [6.7, 4.5, 33.11], [0.9, 2.69, 33.06], [0.48, 5.81, 31.06], [0.57, 3.6, 31.1], [7.74, 2.75, 30.14], [6.78, 4.52, 29.24], [7.91, 6.39, 28.86], [5.65, 3.94, 39.02], [5.79, 1.78, 39.14], [3.97, 0.93, 38.15], [3.05, 2.72, 37.11], [6.16, 0.94, 37.05], [5.8, 4.05, 35.11], [5.8, 1.82, 35.07], [4.02, 0.93, 34.09], [3.13, 2.7, 33.08], [6.27, 0.88, 33.06], [5.85, 3.96, 31.12], [5.91, 1.72, 31.05], [4.12, 0.91, 29.89], [3.54, 2.9, 29.07], [5.6, 3.0, 28.25], [2.06, 2.15, 39.02], [2.21, 8.96, 39.14], [0.39, 8.1, 38.15], [8.43, 0.92, 37.11], [2.57, 8.12, 37.05], [2.21, 2.25, 35.11], [2.21, 0.03, 35.07], [0.44, 8.11, 34.09], [8.52, 0.92, 33.12], [2.66, 8.09, 33.04], [2.34, 2.21, 31.0], [2.31, 8.96, 30.97], [0.52, 8.06, 29.98], [8.76, 1.05, 29.23], [1.77, 1.89, 28.57], [7.44, 0.36, 39.02], [7.59, 7.16, 39.14], [5.77, 6.31, 38.15], [4.85, 8.1, 37.11], [7.95, 6.32, 37.05], [7.59, 0.46, 35.11], [7.59, 7.2, 35.07], [5.82, 6.31, 34.09], [4.89, 8.09, 33.09], [8.06, 6.28, 33.05], [7.72, 0.45, 31.11], [7.7, 7.2, 31.05], [5.87, 6.26, 30.23], [5.06, 8.03, 29.13], [6.53, 0.87, 28.93], [3.86, 7.53, 39.02], [4.0, 5.37, 39.14], [2.18, 4.51, 38.15], [1.26, 6.3, 37.11], [4.37, 4.53, 37.05], [4.01, 7.63, 35.11], [4.01, 5.41, 35.07], [2.23, 4.52, 34.09], [1.32, 6.3, 33.1], [4.46, 4.49, 33.07], [4.02, 7.62, 31.05], [4.04, 5.39, 31.1], [2.32, 4.47, 30.0], [1.2, 6.14, 29.03], [2.71, 7.73, 28.79]], "relaxed_positions_A": [[0.0, 0.01, 6.94], [2.24, 2.24, 7.39], [2.24, 8.96, 9.45], [8.96, 2.24, 9.46], [8.96, 8.96, 9.41], [2.24, 2.24, 11.51], [4.48, 4.48, 12.07], [2.24, 2.24, 14.38], [0.0, 0.0, 14.93], [0.0, 2.24, 16.98], [2.24, 0.0, 16.98], [2.24, 2.24, 16.98], [0.0, 0.0, 19.02], [2.24, 2.24, 19.58], [0.0, 0.0, 21.88], [2.24, 2.24, 22.44], [2.23, 0.03, 24.31], [8.91, 2.22, 24.36], [8.95, 8.92, 24.34], [1.99, 2.15, 26.37], [4.46, 5.56, 27.81], [0.0, 4.49, 6.94], [2.24, 6.72, 7.39], [2.24, 4.48, 9.45], [8.96, 6.72, 9.46], [8.96, 4.48, 9.41], [2.24, 6.72, 11.51], [4.48, 8.97, 12.07], [2.24, 6.72, 14.38], [0.0, 4.48, 14.93], [0.0, 6.72, 16.98], [2.24, 4.48, 16.98], [2.24, 6.72, 16.98], [0.0, 4.48, 19.02], [2.24, 6.72, 19.58], [0.0, 4.48, 21.88], [2.24, 6.72, 22.44], [2.26, 4.48, 24.6], [0.03, 6.67, 24.42], [0.0, 4.44, 24.31], [2.44, 7.03, 26.47], [4.27, 0.35, 26.86], [4.49, 0.01, 6.94], [6.72, 2.24, 7.39], [6.72, 8.96, 9.45], [4.48, 2.24, 9.46], [4.48, 8.96, 9.41], [6.72, 2.24, 11.51], [8.97, 4.48, 12.07], [6.72, 2.24, 14.38], [4.48, 0.0, 14.93], [4.48, 2.24, 16.98], [6.72, 0.0, 16.98], [6.72, 2.24, 16.98], [4.48, 0.0, 19.02], [6.72, 2.24, 19.58], [4.48, 0.0, 21.88], [6.72, 2.24, 22.44], [6.72, 8.91, 24.46], [4.5, 2.31, 24.41], [4.49, 0.04, 24.37], [6.66, 1.99, 26.58], [8.86, 4.0, 27.37], [4.49, 4.49, 6.94], [6.72, 6.72, 7.39], [6.72, 4.48, 9.45], [4.48, 6.72, 9.46], [4.48, 4.48, 9.41], [6.72, 6.72, 11.51], [8.97, 8.97, 12.07], [6.72, 6.72, 14.38], [4.48, 4.48, 14.93], [4.48, 6.72, 16.98], [6.72, 4.48, 16.98], [6.72, 6.72, 16.98], [4.48, 4.48, 19.02], [6.72, 6.72, 19.58], [4.48, 4.48, 21.88], [6.72, 6.72, 22.44], [6.71, 4.5, 24.59], [4.5, 6.73, 24.42], [4.48, 4.52, 24.22], [7.05, 6.63, 26.6], [0.08, 8.77, 26.88], [0.3, 5.74, 39.02], [0.45, 3.58, 39.14], [7.59, 2.72, 38.15], [6.67, 4.51, 37.11], [0.81, 2.74, 37.05], [0.45, 5.84, 35.11], [0.45, 3.61, 35.07], [7.64, 2.73, 34.09], [6.74, 4.5, 33.11], [0.93, 2.69, 33.05], [0.5, 5.81, 31.08], [0.57, 3.59, 31.08], [7.74, 2.75, 30.13], [6.76, 4.51, 29.22], [7.97, 6.34, 28.87], [5.68, 3.94, 39.02], [5.83, 1.78, 39.14], [4.0, 0.93, 38.15], [3.08, 2.72, 37.11], [6.19, 0.94, 37.05], [5.83, 4.05, 35.11], [5.83, 1.82, 35.07], [4.05, 0.93, 34.09], [3.16, 2.7, 33.08], [6.29, 0.89, 33.06], [5.87, 3.98, 31.14], [5.91, 1.74, 31.05], [4.13, 0.94, 29.9], [3.53, 2.89, 29.03], [5.53, 3.0, 28.22], [2.1, 2.15, 39.02], [2.24, 8.96, 39.14], [0.42, 8.1, 38.15], [8.46, 0.92, 37.11], [2.6, 8.12, 37.05], [2.24, 2.25, 35.11], [2.24, 0.03, 35.07], [0.47, 8.11, 34.09], [8.55, 0.92, 33.11], [2.69, 8.09, 33.04], [2.32, 2.2, 30.98], [2.33, 8.94, 30.96], [0.52, 8.06, 29.99], [8.73, 1.03, 29.22], [1.79, 1.82, 28.59], [7.47, 0.36, 39.02], [7.62, 7.16, 39.14], [5.8, 6.31, 38.15], [4.88, 8.1, 37.11], [7.98, 6.32, 37.05], [7.62, 0.46, 35.11], [7.62, 7.2, 35.07], [5.85, 6.31, 34.09], [4.93, 8.09, 33.09], [8.09, 6.28, 33.06], [7.71, 0.45, 31.11], [7.72, 7.18, 31.06], [5.88, 6.27, 30.2], [5.05, 8.05, 29.13], [6.51, 0.89, 28.94], [3.89, 7.53, 39.02], [4.03, 5.37, 39.14], [2.21, 4.51, 38.15], [1.29, 6.3, 37.11], [4.4, 4.53, 37.05], [4.04, 7.63, 35.11], [4.04, 5.41, 35.07], [2.26, 4.52, 34.09], [1.36, 6.31, 33.1], [4.48, 4.49, 33.07], [4.06, 7.63, 31.06], [4.07, 5.39, 31.08], [2.34, 4.47, 29.98], [1.23, 6.16, 29.05], [2.66, 7.82, 28.8]], "largest_force_eV_per_A": 0.062}, "notes_on_the_results": {"warnings": ["The joined cell has rearranged, moving an atom of Ca in Ca₄P₂O by 1.3 Å and an atom of Ni in Ni₃S₂ by 1.9 Å, and another search could end elsewhere.", "The crystals have begun to react or mix, and the values include that. These atoms have lost at least half of their shortest bonds to their own crystal, and are bonded to the other: 1 Ca of Ca₄P₂O (from O to Ni) and 1 Ni of Ni₃S₂ (from Ni to P)."]}, "run_times": ["structure search with the learned potential PET-MAD and D3 (159 atoms): 265 s on 16 vCPUs (Intel Xeon).", "r²SCAN+rVV10 potentials and edges of a bulk crystal in our DFT code (7 atoms): 5 s on 16 vCPUs (AMD EPYC).", "HSE06 band edges of a bulk crystal in our DFT code (7 atoms): 6 s on 16 vCPUs (AMD EPYC).", "r²SCAN+rVV10 relaxation of a slab in our DFT code, 3 runs (75 to 159 atoms): 39 to 266 s each on 16 vCPUs (AMD EPYC).", "r²SCAN+rVV10 single point of a slab in our DFT code, 3 runs (75 to 159 atoms): 76 to 558 s each on 16 vCPUs (AMD EPYC, Intel Xeon)."]}